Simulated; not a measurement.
{"series": "The (111) films of NiSi2 (fluorite) with both faces ending in Si that, as cut, lies 0.78 Å above the next layer, of Ni", "what_changes": "the thickness", "about": "These values are gathered from the members' own records, and the series may have further members that aren't given here. A pair of members is compared in the methods that have both. The methods disagree on it if two put it in opposite orders, each by more than any stated margin, and it's otherwise too close to tell if one is within that margin. Signs are counted likewise. A percentage is null where the mean size is within the margin. Agreement between methods doesn't show that they're right.", "quantities": [{"quantity": "the ballistic conductance per area along [10-1], in 1/(fΩ m²)", "methods_and_checks": ["Plane-wave DFT in VASP, for perfect, free-standing cuts through the crystal, relaxed in r²SCAN in their shortest repeat, and scaled to each other method's lattice. Sizes are nominal. The ballistic conductance counts the open channels at 300 K, and isn't a resistivity. It hasn't been checked against measurements."], "members": [{"member": "0.31 nm, of NiSi2", "r²SCAN": 1.05, "PBEsol": 1.06, "RPBE": 1.05}, {"member": "0.62 nm, of Ni2Si4", "note": "It has moments in r²SCAN, unlike the bulk in these runs. r²SCAN tends to overestimate a metal's moments, so they may be too large or spurious. Only r²SCAN's values are of a state with spin, as the other methods' final runs have none, which is part of their spread. In r²SCAN two starts ended in different states of the spins, and this is the lowest that we found.", "r²SCAN": 0.559, "PBEsol": 0.664, "RPBE": 0.684}, {"member": "0.93 nm, of Ni3Si6", "r²SCAN": 0.5, "PBEsol": 0.564, "RPBE": 0.606}, {"member": "1.24 nm, of Ni4Si8", "r²SCAN": 0.49, "PBEsol": 0.542, "RPBE": 0.564}, {"member": "1.55 nm, of Ni5Si10", "r²SCAN": 0.497, "PBEsol": 0.533, "RPBE": 0.543}, {"member": "1.86 nm, of Ni6Si12", "r²SCAN": 0.475, "PBEsol": 0.497, "RPBE": 0.498}, {"member": "2.18 nm, of Ni7Si14", "r²SCAN": 0.495, "PBEsol": 0.54, "RPBE": 0.547}, {"member": "3.11 nm, of Ni10Si20", "r²SCAN": 0.462, "PBEsol": 0.477, "RPBE": 0.481}, {"member": "4.04 nm, of Ni13Si26", "r²SCAN": 0.474, "PBEsol": 0.508, "RPBE": 0.505}, {"member": "4.97 nm, of Ni16Si32", "r²SCAN": 0.471, "PBEsol": 0.497, "RPBE": 0.501}], "agreement": {"margin": 0.02, "all methods": {"on_each_member's_sign": {"agree": 10, "disagree": 0}, "on_each_pair's_order": {"agree": 29, "disagree": 0, "too_close_to_tell": 16}}, "PBEsol against r²SCAN": {"on_each_member's_sign": {"agree": 10, "disagree": 0}, "on_each_pair's_order": {"agree": 29, "disagree": 0, "too_close_to_tell": 16}, "mean_difference": 0.0409, "mean_absolute_difference_as_percent_of_the_mean_size": 7.5, "mean_absolute_difference_in_changes_between_members_as_percent_of_their_mean_size": 23.0}, "RPBE against r²SCAN": {"on_each_member's_sign": {"agree": 10, "disagree": 0}, "on_each_pair's_order": {"agree": 29, "disagree": 0, "too_close_to_tell": 16}, "mean_difference": 0.0506, "mean_absolute_difference_as_percent_of_the_mean_size": 9.2, "mean_absolute_difference_in_changes_between_members_as_percent_of_their_mean_size": 33.9}}}, {"quantity": "the ballistic conductance per area along [1-21], in 1/(fΩ m²)", "methods_and_checks": ["Plane-wave DFT in VASP, for perfect, free-standing cuts through the crystal, relaxed in r²SCAN in their shortest repeat, and scaled to each other method's lattice. Sizes are nominal. The ballistic conductance counts the open channels at 300 K, and isn't a resistivity. It hasn't been checked against measurements."], "members": [{"member": "0.31 nm, of NiSi2", "r²SCAN": 1.02, "PBEsol": 1.04, "RPBE": 1.02}, {"member": "0.62 nm, of Ni2Si4", "note": "It has moments in r²SCAN, unlike the bulk in these runs. r²SCAN tends to overestimate a metal's moments, so they may be too large or spurious. Only r²SCAN's values are of a state with spin, as the other methods' final runs have none, which is part of their spread. In r²SCAN two starts ended in different states of the spins, and this is the lowest that we found.", "r²SCAN": 0.557, "PBEsol": 0.671, "RPBE": 0.689}, {"member": "0.93 nm, of Ni3Si6", "r²SCAN": 0.499, "PBEsol": 0.566, "RPBE": 0.609}, {"member": "1.24 nm, of Ni4Si8", "r²SCAN": 0.501, "PBEsol": 0.553, "RPBE": 0.572}, {"member": "1.55 nm, of Ni5Si10", "r²SCAN": 0.503, "PBEsol": 0.543, "RPBE": 0.549}, {"member": "1.86 nm, of Ni6Si12", "r²SCAN": 0.474, "PBEsol": 0.5, "RPBE": 0.499}, {"member": "2.18 nm, of Ni7Si14", "r²SCAN": 0.496, "PBEsol": 0.542, "RPBE": 0.546}, {"member": "3.11 nm, of Ni10Si20", "r²SCAN": 0.463, "PBEsol": 0.482, "RPBE": 0.488}, {"member": "4.04 nm, of Ni13Si26", "r²SCAN": 0.481, "PBEsol": 0.514, "RPBE": 0.512}, {"member": "4.97 nm, of Ni16Si32", "r²SCAN": 0.477, "PBEsol": 0.5, "RPBE": 0.505}], "agreement": {"margin": 0.02, "all methods": {"on_each_member's_sign": {"agree": 10, "disagree": 0}, "on_each_pair's_order": {"agree": 29, "disagree": 0, "too_close_to_tell": 16}}, "PBEsol against r²SCAN": {"on_each_member's_sign": {"agree": 10, "disagree": 0}, "on_each_pair's_order": {"agree": 29, "disagree": 0, "too_close_to_tell": 16}, "mean_difference": 0.044, "mean_absolute_difference_as_percent_of_the_mean_size": 8.0, "mean_absolute_difference_in_changes_between_members_as_percent_of_their_mean_size": 24.1}, "RPBE against r²SCAN": {"on_each_member's_sign": {"agree": 10, "disagree": 0}, "on_each_pair's_order": {"agree": 29, "disagree": 0, "too_close_to_tell": 16}, "mean_difference": 0.0518, "mean_absolute_difference_as_percent_of_the_mean_size": 9.5, "mean_absolute_difference_in_changes_between_members_as_percent_of_their_mean_size": 36.2}}}, {"quantity": "the excess energy over the bulk and any surplus element, for the nominal surface, as a mean of both faces, in J/m²", "methods_and_checks": ["Plane-wave DFT in VASP, for perfect, free-standing cuts through the crystal, relaxed in r²SCAN in their shortest repeat, and scaled to each other method's lattice. Sizes are nominal. The ballistic conductance counts the open channels at 300 K, and isn't a resistivity. It hasn't been checked against measurements."], "members": [{"member": "0.31 nm, of NiSi2", "r²SCAN": 1.2, "PBEsol": 1.3, "RPBE": 0.93}, {"member": "0.62 nm, of Ni2Si4", "note": "It has moments in r²SCAN, unlike the bulk in these runs. r²SCAN tends to overestimate a metal's moments, so they may be too large or spurious. Only r²SCAN's values are of a state with spin, as the other methods' final runs have none, which is part of their spread. In r²SCAN two starts ended in different states of the spins, and this is the lowest that we found.", "r²SCAN": 1.18, "PBEsol": 1.26, "RPBE": 0.91}, {"member": "0.93 nm, of Ni3Si6", "r²SCAN": 1.12, "PBEsol": 1.21, "RPBE": 0.88}, {"member": "1.24 nm, of Ni4Si8", "r²SCAN": 1.13, "PBEsol": 1.22, "RPBE": 0.88}, {"member": "1.55 nm, of Ni5Si10", "r²SCAN": 1.14, "PBEsol": 1.23, "RPBE": 0.9}, {"member": "1.86 nm, of Ni6Si12", "r²SCAN": 1.15, "PBEsol": 1.25, "RPBE": 0.91}, {"member": "2.18 nm, of Ni7Si14", "r²SCAN": 1.15, "PBEsol": 1.23, "RPBE": 0.9}, {"member": "3.11 nm, of Ni10Si20", "r²SCAN": 1.14, "PBEsol": 1.23, "RPBE": 0.89}, {"member": "4.04 nm, of Ni13Si26", "r²SCAN": 1.14, "PBEsol": 1.23, "RPBE": 0.89}, {"member": "4.97 nm, of Ni16Si32", "r²SCAN": 1.14, "PBEsol": 1.23, "RPBE": 0.89}], "agreement": {"margin": 0.03, "all methods": {"on_each_member's_sign": {"agree": 10, "disagree": 0}, "on_each_pair's_order": {"agree": 5, "disagree": 0, "too_close_to_tell": 40}}, "PBEsol against r²SCAN": {"on_each_member's_sign": {"agree": 10, "disagree": 0}, "on_each_pair's_order": {"agree": 10, "disagree": 0, "too_close_to_tell": 35}, "mean_difference": 0.09, "mean_absolute_difference_as_percent_of_the_mean_size": 7.8, "mean_absolute_difference_in_changes_between_members_as_percent_of_their_mean_size": null}, "RPBE against r²SCAN": {"on_each_member's_sign": {"agree": 10, "disagree": 0}, "on_each_pair's_order": {"agree": 5, "disagree": 0, "too_close_to_tell": 40}, "mean_difference": -0.251, "mean_absolute_difference_as_percent_of_the_mean_size": 21.8, "mean_absolute_difference_in_changes_between_members_as_percent_of_their_mean_size": null}}}]}